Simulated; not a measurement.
{"series": "Selective deposition: CoCp(CO)₂ [dicarbonyl(cyclopentadienyl)cobalt] on a layer of aniline on each surface", "what_changes": "the surface", "about": "These values are gathered from the members' own records, and the series may have further members that aren't given here. A pair of members is compared in the methods that have both. The methods disagree on it if two put it in opposite orders, each by more than any stated margin, and it's otherwise too close to tell if one is within that margin. Signs are counted likewise. A percentage is null where the mean size is within the margin. Agreement between methods doesn't show that they're right.", "quantities": [{"quantity": "the whole precursor's adsorption energy on the full layer, in eV", "methods_and_checks": ["Plane-wave PAW DFT on slabs in the DFT code. Learned potentials proposed the structures, r²SCAN+rVV10 converged them, and any other method is a single point on those. Energies have no zero-point terms. Each member has the fastest of its searched reactions, by transition-state theory at 250 °C and 10 Pa, so the sort can change along the series. A product can fall back until its by-product leaves, or until a further step uses it up, which is assumed to take a second. An H atom that splits off an arriving molecule on a metal is assumed not to return. The layer is one packing in a small periodic cell, on an ideal slab, and a missing molecule repeats in every cell. A real layer has a range of gaps, and boundaries and dirt, and can spread aside to make room. A co-reactant can also change it, as by hydrolysing a silane's remaining ligands. So these numbers don't say whether a real film grows. No barrier in a layer has been checked against a measurement. Forty cases on layers were searched again, from another seed and with twice the effort. In r²SCAN+rVV10, 76 bound states moved by 0.06 eV on average (5% of the binding), and three were lower by 0.2 to 0.9 eV. 126 reactions' tops moved by 0.15 eV (13% of their mean distance from the gas's level): 12 were lower by 0.2 to 1.3 eV, and 14 higher by 0.2 to 1.0. So the fastest rate at 250 °C moved over a hundredfold on 17 of 75 faces. Both searches share their potentials and their rules for sites, and can miss the same path. These are calculated steps on ideal slabs, and no forecast of whether or where a film grows, even where the methods agree. A rule that we built on such steps called 22 of 50 published cases of selective deposition rightly (44%), where always saying “no selectivity” gets 25."], "members": [{"member": "bare Co(0001)", "r²SCAN+rVV10": -0.8, "rev-vdW-DF2": -0.71, "optB88-vdW": -0.94}, {"member": "bare Ru(0001)", "r²SCAN+rVV10": -3.33, "rev-vdW-DF2": -2.85, "optB88-vdW": -2.62}]}, {"quantity": "the energy of the fastest reaction's top on the full layer, from the reactants, in eV"}, {"quantity": "the whole precursor's adsorption energy on the layer with one molecule missing, in eV", "methods_and_checks": ["Plane-wave PAW DFT on slabs in the DFT code. Learned potentials proposed the structures, r²SCAN+rVV10 converged them, and any other method is a single point on those. Energies have no zero-point terms. Each member has the fastest of its searched reactions, by transition-state theory at 250 °C and 10 Pa, so the sort can change along the series. A product can fall back until its by-product leaves, or until a further step uses it up, which is assumed to take a second. An H atom that splits off an arriving molecule on a metal is assumed not to return. The layer is one packing in a small periodic cell, on an ideal slab, and a missing molecule repeats in every cell. A real layer has a range of gaps, and boundaries and dirt, and can spread aside to make room. A co-reactant can also change it, as by hydrolysing a silane's remaining ligands. So these numbers don't say whether a real film grows. No barrier in a layer has been checked against a measurement. Forty cases on layers were searched again, from another seed and with twice the effort. In r²SCAN+rVV10, 76 bound states moved by 0.06 eV on average (5% of the binding), and three were lower by 0.2 to 0.9 eV. 126 reactions' tops moved by 0.15 eV (13% of their mean distance from the gas's level): 12 were lower by 0.2 to 1.3 eV, and 14 higher by 0.2 to 1.0. So the fastest rate at 250 °C moved over a hundredfold on 17 of 75 faces. Both searches share their potentials and their rules for sites, and can miss the same path. These are calculated steps on ideal slabs, and no forecast of whether or where a film grows, even where the methods agree. A rule that we built on such steps called 22 of 50 published cases of selective deposition rightly (44%), where always saying “no selectivity” gets 25."], "members": [{"member": "bare Co(0001)", "r²SCAN+rVV10": -2.73, "rev-vdW-DF2": -2.72, "optB88-vdW": -2.67}, {"member": "bare Ru(0001)", "r²SCAN+rVV10": -4.0, "rev-vdW-DF2": -3.48, "optB88-vdW": -3.3}]}, {"quantity": "the energy of the fastest reaction's top on the layer with one molecule missing, from the reactants, in eV"}]}